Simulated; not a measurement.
{"series": "Clusters of 2 atoms on Co(0001)", "what_changes": "the metal", "about": "These values are gathered from the members' own records, and the series may have further members that aren't given here. A pair of members is compared in the methods that have both. The methods disagree on it if two put it in opposite orders, each by more than any stated margin, and it's otherwise too close to tell if one is within that margin. Signs are counted likewise. A percentage is null where the mean size is within the margin. Agreement between methods doesn't show that they're right.", "quantities": [{"quantity": "binding per atom, against lone adatoms, in eV", "methods_and_checks": ["Slab DFT in our DFT code, on the lowest flat and heaped clusters that a search with learned potentials and DFT found. Each semilocal method relaxed those, and any hybrid's or VASP's values are single points. A positive binding is a gain. One that breaks or much stretches a bond of the slab counts as reacted, and is used only where no other was found, or where most clusters react. A cluster is heaped if an atom sits on top of others, or stands over 1.2 Å above one and clearly further from the slab, so an upright one counts. Any other is called flat, and can be tilted, puckered or even three-dimensional. Either may be a saddle. This method missed our own marks against measurements. In r²SCAN+rVV10, dimers' binding on metals had a median error of 47% (0.09 eV; always guessing the measured median gives 34%), too strong in 6 of 14, with the right sign in 10 of 11 changes over 0.1 eV. Lone atoms' binding, nearly all on metals, had a median error of 26% (0.53 eV; always guessing the measured median gives 15%), too strong in 21 of 26, with the right sign in 48 of 62 changes over 0.1 eV. Whether the flat cluster of six is the lower gave the observed wetting in 50 of 59 pairs, and wrongly said 'wets' in 9 and 'does not wet' in 0, while guessing that metals alone are wetted gets 50. No nitride, silica or passivated face was among these. The search can miss a form's lowest cluster, and the slab, its mesh or a sheet's cell can be too small. A search of twice the effort from another seed, on 25 random pairs whose surface mostly stays intact, ended over 0.1 eV lower for 8 of 129 structures and as much higher for 1 (by at most 1.2 eV, or 11% of that one's binding against free atoms). It found 6 forms that the first hadn't, and missed 3. With a denser mesh (and a metal one layer thicker) or a wider sheet, the binding per atom of 12 clusters of four against free atoms moved by at most 0.09 eV (2%). Heaped less flat moved by at most 0.11 eV (10% of its mean size), but for one case whose new search missed the lowest heap, by 2.0 eV."], "members": [{"member": "Ag", "RPBE": 0.03, "r²SCAN+rVV10": 0.06}, {"member": "Al", "RPBE": 0.14, "r²SCAN+rVV10": 0.01}, {"member": "Au", "RPBE": 0.0, "r²SCAN+rVV10": 0.05}, {"member": "Bi", "note": "In r²SCAN+rVV10 its lone adatom is another, from a wider search.", "RPBE": 0.11, "r²SCAN+rVV10": 0.04}, {"member": "Co", "RPBE": 0.08, "r²SCAN+rVV10": 0.07}, {"member": "Cu", "RPBE": 0.08, "r²SCAN+rVV10": 0.11}, {"member": "Fe", "RPBE": 0.07, "r²SCAN+rVV10": 0.07}, {"member": "In", "RPBE": 0.01, "r²SCAN+rVV10": 0.02}, {"member": "Ir", "RPBE": 0.16, "r²SCAN+rVV10": 0.13}, {"member": "Mg", "RPBE": 0.0, "r²SCAN+rVV10": -0.05}, {"member": "Mo", "RPBE": 0.5, "r²SCAN+rVV10": 0.67}, {"member": "Nb", "RPBE": -0.02, "r²SCAN+rVV10": -0.12}, {"member": "Ni", "RPBE": 0.14, "r²SCAN+rVV10": 0.19}, {"member": "Pd", "note": "Its own record lists doubts.", "RPBE": 0.1, "r²SCAN+rVV10": 0.16}, {"member": "Pt", "RPBE": 0.11, "r²SCAN+rVV10": 0.18}, {"member": "Re", "RPBE": 0.75, "r²SCAN+rVV10": 0.8}, {"member": "Ru", "RPBE": 0.16, "r²SCAN+rVV10": 0.13}, {"member": "Sb", "note": "In r²SCAN+rVV10 its lone adatom is another, from a wider search.", "RPBE": 0.1, "r²SCAN+rVV10": 0.04}, {"member": "Sn", "RPBE": 0.11, "r²SCAN+rVV10": 0.03}, {"member": "Ta", "RPBE": 0.0, "r²SCAN+rVV10": -0.04}, {"member": "Ti", "RPBE": -0.06, "r²SCAN+rVV10": -0.15}, {"member": "Zn", "RPBE": 0.01, "r²SCAN+rVV10": -0.01}], "agreement": {"margin": 0.04, "r²SCAN+rVV10 against RPBE": {"on_each_member's_sign": {"agree": 11, "disagree": 0, "too_close_to_tell": 11}, "on_each_pair's_order": {"agree": 139, "disagree": 6, "too_close_to_tell": 86}, "mean_difference": -0.00864, "mean_absolute_difference_as_percent_of_the_mean_size": 44.9, "mean_absolute_difference_in_changes_between_members_as_percent_of_their_mean_size": 49.5}}}, {"quantity": "energy per atom over the bulk metal, in eV", "methods_and_checks": ["Slab DFT in our DFT code, on the lowest flat and heaped clusters that a search with learned potentials and DFT found. Each semilocal method relaxed those, and any hybrid's or VASP's values are single points. A positive binding is a gain. One that breaks or much stretches a bond of the slab counts as reacted, and is used only where no other was found, or where most clusters react. A cluster is heaped if an atom sits on top of others, or stands over 1.2 Å above one and clearly further from the slab, so an upright one counts. Any other is called flat, and can be tilted, puckered or even three-dimensional. Either may be a saddle. This method missed our own marks against measurements. In r²SCAN+rVV10, dimers' binding on metals had a median error of 47% (0.09 eV; always guessing the measured median gives 34%), too strong in 6 of 14, with the right sign in 10 of 11 changes over 0.1 eV. Lone atoms' binding, nearly all on metals, had a median error of 26% (0.53 eV; always guessing the measured median gives 15%), too strong in 21 of 26, with the right sign in 48 of 62 changes over 0.1 eV. Whether the flat cluster of six is the lower gave the observed wetting in 50 of 59 pairs, and wrongly said 'wets' in 9 and 'does not wet' in 0, while guessing that metals alone are wetted gets 50. No nitride, silica or passivated face was among these. The search can miss a form's lowest cluster, and the slab, its mesh or a sheet's cell can be too small. A search of twice the effort from another seed, on 25 random pairs whose surface mostly stays intact, ended over 0.1 eV lower for 8 of 129 structures and as much higher for 1 (by at most 1.2 eV, or 11% of that one's binding against free atoms). It found 6 forms that the first hadn't, and missed 3. With a denser mesh (and a metal one layer thicker) or a wider sheet, the binding per atom of 12 clusters of four against free atoms moved by at most 0.09 eV (2%). Heaped less flat moved by at most 0.11 eV (10% of its mean size), but for one case whose new search missed the lowest heap, by 2.0 eV."], "members": [{"member": "Ag", "RPBE": 0.04, "r²SCAN+rVV10": 0.28}, {"member": "Al", "RPBE": -0.11, "r²SCAN+rVV10": -0.2}, {"member": "Au", "RPBE": -0.13, "r²SCAN+rVV10": 0.17}, {"member": "Co", "RPBE": 0.91, "r²SCAN+rVV10": 0.87}, {"member": "Cu", "RPBE": 0.44, "r²SCAN+rVV10": 0.65}, {"member": "Fe", "RPBE": 0.77, "r²SCAN+rVV10": 0.73}, {"member": "Ir", "RPBE": 1.39, "r²SCAN+rVV10": 1.6}, {"member": "Mg", "RPBE": -0.24, "r²SCAN+rVV10": -0.47}, {"member": "Mo", "RPBE": 1.74, "r²SCAN+rVV10": 1.93}, {"member": "Nb", "RPBE": 1.17, "r²SCAN+rVV10": 1.37}, {"member": "Ni", "RPBE": 0.72, "r²SCAN+rVV10": 0.88}, {"member": "Pd", "note": "Its own record lists doubts.", "RPBE": 0.15, "r²SCAN+rVV10": 0.39}, {"member": "Pt", "RPBE": 0.33, "r²SCAN+rVV10": 0.56}, {"member": "Re", "RPBE": 2.45, "r²SCAN+rVV10": 2.84}, {"member": "Ru", "RPBE": 1.63, "r²SCAN+rVV10": 1.61}, {"member": "Ta", "RPBE": 1.47, "r²SCAN+rVV10": 1.77}, {"member": "Ti", "RPBE": 0.08, "r²SCAN+rVV10": 0.04}, {"member": "Zn", "RPBE": -0.19, "r²SCAN+rVV10": -0.07}], "agreement": {"margin": 0.04, "r²SCAN+rVV10 against RPBE": {"on_each_member's_sign": {"agree": 15, "disagree": 1, "too_close_to_tell": 2}, "on_each_pair's_order": {"agree": 145, "disagree": 4, "too_close_to_tell": 4}, "mean_difference": 0.129, "mean_absolute_difference_as_percent_of_the_mean_size": 23.3, "mean_absolute_difference_in_changes_between_members_as_percent_of_their_mean_size": 20.5}}}, {"quantity": "heaped less flat, for the whole cluster (positive if flat is lower), in eV", "methods_and_checks": ["Slab DFT in our DFT code, on the lowest flat and heaped clusters that a search with learned potentials and DFT found. Each semilocal method relaxed those, and any hybrid's or VASP's values are single points. A positive binding is a gain. One that breaks or much stretches a bond of the slab counts as reacted, and is used only where no other was found, or where most clusters react. A cluster is heaped if an atom sits on top of others, or stands over 1.2 Å above one and clearly further from the slab, so an upright one counts. Any other is called flat, and can be tilted, puckered or even three-dimensional. Either may be a saddle. This method missed our own marks against measurements. In r²SCAN+rVV10, dimers' binding on metals had a median error of 47% (0.09 eV; always guessing the measured median gives 34%), too strong in 6 of 14, with the right sign in 10 of 11 changes over 0.1 eV. Lone atoms' binding, nearly all on metals, had a median error of 26% (0.53 eV; always guessing the measured median gives 15%), too strong in 21 of 26, with the right sign in 48 of 62 changes over 0.1 eV. Whether the flat cluster of six is the lower gave the observed wetting in 50 of 59 pairs, and wrongly said 'wets' in 9 and 'does not wet' in 0, while guessing that metals alone are wetted gets 50. No nitride, silica or passivated face was among these. The search can miss a form's lowest cluster, and the slab, its mesh or a sheet's cell can be too small. A search of twice the effort from another seed, on 25 random pairs whose surface mostly stays intact, ended over 0.1 eV lower for 8 of 129 structures and as much higher for 1 (by at most 1.2 eV, or 11% of that one's binding against free atoms). It found 6 forms that the first hadn't, and missed 3. With a denser mesh (and a metal one layer thicker) or a wider sheet, the binding per atom of 12 clusters of four against free atoms moved by at most 0.09 eV (2%). Heaped less flat moved by at most 0.11 eV (10% of its mean size), but for one case whose new search missed the lowest heap, by 2.0 eV."], "members": [{"member": "Au", "RPBE": 1.1, "r²SCAN+rVV10": 1.8}, {"member": "Ir", "RPBE": 2.35, "r²SCAN+rVV10": 3.04}, {"member": "Pt", "RPBE": 2.31, "r²SCAN+rVV10": 3.15}, {"member": "Sn", "RPBE": 2.1, "r²SCAN+rVV10": 2.46}, {"member": "Zn", "RPBE": 0.64, "r²SCAN+rVV10": 1.1}], "agreement": {"margin": 0.05, "r²SCAN+rVV10 against RPBE": {"on_each_member's_sign": {"agree": 5, "disagree": 0}, "on_each_pair's_order": {"agree": 9, "disagree": 0, "too_close_to_tell": 1}, "mean_difference": 0.61, "mean_absolute_difference_as_percent_of_the_mean_size": 35.9, "mean_absolute_difference_in_changes_between_members_as_percent_of_their_mean_size": 25.9}}}]}